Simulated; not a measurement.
{"property": "how strain changes a point defect's energies", "host": "monoclinic HfO2", "formula": "HfO2", "defect": "Mg on a site of Hf paired with a vacancy of O", "symbol": "Mg_Hf–v_O", "method": "Plane-wave PAW DFT, in a supercell of 144 sites with one k-point away from Γ, Gaussian smearing of 0.01 eV and no symmetry, at 0 K and without vibrations, dispersion or spin–orbit coupling. Each charge starts from its own lowest site, structure and spin, which a search of many sites, rebonded shapes and random moves had found in r²SCAN and HSE06, without strain and with an older build. HSE06 relaxed the atoms to 0.005 eV/Å without strain, and to 0.01 at each strain of the series. DD-r²SCAN and r²SCAN each moved the atoms again, without strain. Each method has its own lattice and elastic constants, and its cutoff's middle is 510 eV in HSE06, 570 eV in DD-r²SCAN and 570 eV in r²SCAN. DD-r²SCAN is a dielectric-dependent global hybrid on r²SCAN, whose 22.0% of exact exchange is the inverse of r²SCAN's optical permittivity. Each relaxed cell was searched for lower electronic states, with an open shell's net spin held. A strained one starts from the unstrained structure and magnetic order, so another form may come lower under strain. Dipoles come from the stress less the perfect supercell's, averaged over the defect's own symmetry. Charged formation energies have Kumagai and Oba's correction, with r²SCAN's static permittivity and its slope in the strain. Their dipoles take the band edge's own slope, in place of the program's estimated offset.", "known_error": "Against measurements, and as a share of their mean size, HSE06 missed the volumes of 12 dopants in Si, Ge, GaAs and diamond by 20% on average, the pressure shifts of 16 levels in Si, Ge, GaAs and InP by 19%, and the traceless dipoles of 6 defects in Si and diamond by 26%, with every clear sign right. Most of those levels' shifts are largely the band's own. No other host was checked, and so no oxide or nitride.", "definitions": "Strain and stress are positive in tension. The conventional cell's a lies along x and its b in the plane of x and y, and tensors are listed as xx, yy, zz, yz, xz and xy. The elastic dipole is minus the formation energy's slope in the strain, with the atoms' chemical potentials fixed. The relaxation volume is that energy's slope in the pressure, where 1 Å³ is 6.24 meV/GPa. It's the crystal's change of volume at a fixed number of sites. An atom's listed neighbours are only its nearest, and may leave out bonds that are over about a tenth longer. So these volumes and the series leave out the new site that a vacancy's atom may take elsewhere, which its formation volume and enthalpy would include. A charged defect's values depend on where its electrons go, and have the Fermi level tied to the valence band's top unless they name the conduction band. Where a strain splits either edge, dipoles and slopes take its mean, while the series takes the highest valence state and the lowest conduction one. Under biaxial strain the crystal is a film on the named plane with a free face, and under uniaxial stress a bar along the named direction with free sides, both by linear elasticity. The values hold only for the printed form and its copies under the host's symmetry. Any form on an unlike site or along an unlike bond wasn't strained, though it can lie close in energy and have slopes of the other sign.", "notes": ["By the search it can also take the charge +2, at which it wasn't strained.", "All the methods share a supercell and k-point that needn't have the host's symmetry. Where an unpaired electron has nearly equal orbitals to choose from, that can pick one or turn the dipole.", "In DD-r²SCAN the program doubted the state or energy of the charge -1 (lost_charge_order).", "At some strains the program doubted the state or energy of the charge -1 (lost_charge_order)."], "host_crystal": {"space_group": "P2_1/c", "a_b_c_Å": {"HSE06": [5.127, 5.174, 5.302], "DD-r²SCAN": [5.102, 5.164, 5.274], "r²SCAN": [5.113, 5.182, 5.295]}, "β_in_HSE06_degrees": 99.6, "volume_per_atom_Å3": {"HSE06": 11.56, "DD-r²SCAN": 11.42, "r²SCAN": 11.53}, "bulk_modulus_GPa": {"HSE06": 209, "DD-r²SCAN": 202, "r²SCAN": 195}, "elastic_constants_in_HSE06_GPa": {"C11": 358, "C12": 180, "C13": 107, "C15": 45, "C22": 421, "C23": 174, "C25": -9, "C33": 305, "C35": 2, "C44": 97, "C46": -11, "C55": 101, "C66": 141}, "band_gap_eV": {"HSE06": 5.72, "DD-r²SCAN": 6.59, "r²SCAN": 4.59}, "gap_under_pressure_meV_per_GPa": {"HSE06": 0.4, "DD-r²SCAN": 7.8, "r²SCAN": 5.4}, "dipole_to_add_per_unit_charge_for_the_conduction_band_in_HSE06_eV": [0.9, 1.7, -2.1, 0.0, -2.7, 0.0]}, "states": [{"charge": 0, "net_spin_μB": 0, "structure_in_HSE06": {"point_group_within_0.1_Å": "1", "in_words": "One Mg has 6 O at 2.06 to 2.29 Å, and lies 0.24 Å from a site of Hf, which in the perfect crystal has 7 neighbours at a mean 2.15 Å. A site of O, which in the perfect crystal has 3 neighbours at a mean 2.08 Å, is empty, with 2 Hf at 2.27 to 2.28 Å and 1 Mg at 2.29 Å from its middle. The host's other largest moves are O by 0.40 Å.", "nearest_atoms_Å": ["Mg -0.97 0.60 -0.15", "O 0.44 1.90 -0.89", "O -2.41 1.64 0.89", "O -1.43 -0.96 -1.54", "O 0.01 1.07 1.67", "O 2.90 -1.02 0.94", "O -1.97 1.59 -1.81", "Hf 2.26 -2.27 -0.66", "Hf 1.68 0.17 2.18", "O -1.89 -1.09 1.09"]}, "Bader_charges_and_volumes_in_HSE06": "Mg +1.76 e and 5.2 Å³; the perfect host's Hf +2.77 e and 9.8 Å³; the perfect host's O -1.39 e and 12.5 Å³", "elastic_dipole_eV": {"HSE06": [-0.9, -3.6, -3.1, -0.2, -0.6, -3.5], "DD-r²SCAN": [-0.8, -4.3, -2.6, -0.1, -0.7, -3.7], "r²SCAN": [-0.6, -4.1, -2.6, -0.2, -0.6, -3.4]}, "relaxation_volume_Å3": {"HSE06": -1.7, "DD-r²SCAN": -1.4, "r²SCAN": -1.4}, "slopes_of_the_formation_energy": {"meV_per_%_of_biaxial_strain": {"(0 0 1)": {"HSE06": 15, "DD-r²SCAN": 25, "r²SCAN": 20}}, "meV_per_%_of_strain_under_uniaxial_stress": {"[1 0 0]": {"HSE06": -11, "DD-r²SCAN": -15, "r²SCAN": -15}}}}, {"charge": -1, "net_spin_μB": 1, "structure_in_HSE06": {"point_group_within_0.04_Å": "1", "in_words": "One Mg has 6 O at 2.02 to 2.34 Å, and lies 0.21 Å from a site of Hf, which in the perfect crystal has 7 neighbours at a mean 2.15 Å. A site of O, which in the perfect crystal has 3 neighbours at a mean 2.08 Å, is empty, with 2 Hf at 2.13 to 2.17 Å and 1 Mg at 2.24 Å from its middle. The largest moments, in μB, are 0.36 on Hf and 0.28 on Hf.", "nearest_atoms_Å": ["Mg 0.62 -0.84 -0.40", "O -1.20 -1.73 -0.56", "O 1.71 -2.26 -1.53", "O -0.23 0.10 -2.08", "Hf -2.40 1.96 0.13", "O 1.25 -2.18 1.13", "Hf 0.14 1.51 2.34", "O 2.22 0.46 -1.33", "O 1.58 0.41 1.32"]}, "Bader_charges_and_volumes_in_HSE06": "Mg +1.76 e and 5.2 Å³", "elastic_dipole_eV": {"HSE06": [1.6, -4.4, -3.6, 0.5, -1.6, -2.3], "DD-r²SCAN": [2.3, -4.9, -1.8, 0.5, -2.2, -2.3], "r²SCAN": [2.2, -4.6, -2.0, 0.3, -1.9, -2.2]}, "relaxation_volume_Å3": {"HSE06": -1.0, "DD-r²SCAN": 0.3, "r²SCAN": 0.0}, "relaxation_volume_with_the_Fermi_level_at_the_conduction_band_Å3": {"HSE06": -1.1, "DD-r²SCAN": -1.0, "r²SCAN": -0.9}, "slopes_of_the_formation_energy": {"meV_per_%_of_biaxial_strain": {"(0 0 1)": {"HSE06": -11, "DD-r²SCAN": 2, "r²SCAN": -1}}, "meV_per_%_of_strain_under_uniaxial_stress": {"[1 0 0]": {"HSE06": -45, "DD-r²SCAN": -56, "r²SCAN": -51}}}}, {"charge": -2, "net_spin_μB": 0, "structure_in_HSE06": {"point_group_within_0.1_Å": "1", "in_words": "One Mg has 5 O at 2.02 to 2.26 Å, and lies on a site of Hf, which in the perfect crystal has 7 neighbours at a mean 2.15 Å. A site of O, which in the perfect crystal has 4 neighbours at a mean 2.20 Å, is empty, with 3 Hf at 2.10 to 2.19 Å and 1 Mg at 2.28 Å from its middle.", "nearest_atoms_Å": ["Mg 0.59 0.77 -0.59", "O 2.25 -0.34 -0.30", "O 1.67 2.31 -1.36", "Hf 0.02 -2.23 1.98", "Hf -2.12 0.34 1.53", "O 1.26 1.46 1.33", "O -0.19 -0.70 -2.01", "Hf -1.70 -1.76 -1.02", "O -1.11 1.88 0.40"]}, "Bader_charges_and_volumes_in_HSE06": "Mg +1.76 e and 5.1 Å³", "elastic_dipole_eV": {"HSE06": [6.0, -3.5, -4.3, -0.9, -0.8, 0.2], "DD-r²SCAN": [6.8, -4.1, -2.4, -1.0, -1.3, 0.3], "r²SCAN": [6.4, -3.9, -2.9, -0.9, -1.0, 0.2]}, "relaxation_volume_Å3": {"HSE06": 0.1, "DD-r²SCAN": 1.4, "r²SCAN": 0.9}, "relaxation_volume_with_the_Fermi_level_at_the_conduction_band_Å3": {"HSE06": 0.0, "DD-r²SCAN": -1.1, "r²SCAN": -0.8}, "slopes_of_the_formation_energy": {"meV_per_%_of_biaxial_strain": {"(0 0 1)": {"HSE06": -67, "DD-r²SCAN": -54, "r²SCAN": -56}}, "meV_per_%_of_strain_under_uniaxial_stress": {"[1 0 0]": {"HSE06": -83, "DD-r²SCAN": -93, "r²SCAN": -87}}}}], "levels": [{"transition": "(0/-1)", "notes": ["These charges' lowest forms are different centres, on unlike sites, along unlike axes or with their parts exchanged. So this level and its shifts hold only if the defect can move from one to the other."], "above_the_valence_band_eV": {"HSE06": 4.45, "DD-r²SCAN": 4.87, "r²SCAN": 3.63}, "growth_of_its_distance_from_the_valence_band_meV_per_GPa": {"HSE06": 4, "DD-r²SCAN": 10, "r²SCAN": 9}, "growth_of_its_distance_from_the_conduction_band_meV_per_GPa": {"HSE06": -4, "DD-r²SCAN": -3, "r²SCAN": -3}}, {"transition": "(-1/-2)", "notes": ["These charges' lowest forms are different centres, on unlike sites, along unlike axes or with their parts exchanged. So this level and its shifts hold only if the defect can move from one to the other."], "above_the_valence_band_eV": {"HSE06": 4.99, "DD-r²SCAN": 5.56, "r²SCAN": 4.24}, "growth_of_its_distance_from_the_valence_band_meV_per_GPa": {"HSE06": 7, "DD-r²SCAN": 7, "r²SCAN": 6}, "growth_of_its_distance_from_the_conduction_band_meV_per_GPa": {"HSE06": -6, "DD-r²SCAN": 1, "r²SCAN": 0}}], "agreement_of_the_methods": "Each of the defect's volumes and slopes has 3 methods. Of the 14 that aren't close to zero, they differ on the sign of 3 (the volume of the charge -1, the biaxial slope for the charge -1 on (0 0 1) and the shift of (-1/-2) from the conduction band), and their range is a median 31% of the largest size. They agree on the order of the charges' volumes.", "series_in_HSE06": {"hydrostatic_pressure": {"volume_change_%": [-1.5, 0.0, 1.5], "pressure_GPa": [3.05, 0.0, -3.16], "band_gap_eV": [5.732, 5.718, 5.723], "charge_0": {"change_in_formation_energy_meV": [-32, 0, 29], "mean_distance_from_Mg_to_its_6_nearest_O_Å": [2.126, 2.142, 2.158], "mean_distance_from_an_empty_site_of_O_to_its_neighbours_Å": [2.266, 2.279, 2.294]}, "charge_-1": {"change_in_formation_energy_meV": [-10, 0, 25], "mean_distance_from_Mg_to_its_5_nearest_O_Å": [2.121, 2.128, 2.134], "mean_distance_from_an_empty_site_of_O_to_its_neighbours_Å": [2.162, 2.179, 2.201]}, "charge_-2": {"change_in_formation_energy_meV": [12, 0, 3], "mean_distance_from_Mg_to_its_5_nearest_O_Å": [2.118, 2.128, 2.14], "mean_distance_from_an_empty_site_of_O_to_its_neighbours_Å": [2.155, 2.171, 2.188]}, "(0/-1)_between_different_centres_above_the_valence_band_eV": [4.477, 4.455, 4.451], "(-1/-2)_between_different_centres_above_the_valence_band_eV": [5.01, 4.988, 4.966]}, "biaxial_strain_on_(0 0 1)": {"strain_%": [-2.0, -1.0, 0.0, 1.0, 2.0], "stress_GPa": [-8.91, -4.41, 0.0, 4.24, 8.28], "volume_change_per_unit_strain": 1.08, "band_gap_eV": [5.882, 5.782, 5.718, 5.67, 5.63], "rise_of_the_valence_top_beyond_its_mean_slope_meV": [-37, -8, 0, -7, -28], "charge_0": {"change_in_formation_energy_meV": [-80, -28, 0, 3, -19], "mean_distance_from_Mg_to_its_6_nearest_O_Å": [2.123, 2.132, 2.142, 2.152, 2.163], "mean_distance_from_an_empty_site_of_O_to_its_neighbours_Å": [2.245, 2.262, 2.279, 2.296, 2.311]}, "charge_-1": {"change_in_formation_energy_meV": [10, 6, 0, -15, -39], "mean_distance_from_Mg_to_its_5_nearest_O_Å": [2.104, 2.117, 2.128, 2.14, 2.151], "mean_distance_from_an_empty_site_of_O_to_its_neighbours_Å": [2.14, 2.159, 2.179, 2.199, 2.219]}, "charge_-2": {"change_in_formation_energy_meV": [131, 66, 0, -70, -145], "mean_distance_from_Mg_to_its_5_nearest_O_Å": [2.093, 2.111, 2.128, 2.145, 2.161], "mean_distance_from_an_empty_site_of_O_to_its_neighbours_Å": [2.143, 2.157, 2.171, 2.186, 2.2]}, "(0/-1)_between_different_centres_above_the_valence_band_eV": [4.545, 4.489, 4.455, 4.437, 4.434], "(-1/-2)_between_different_centres_above_the_valence_band_eV": [5.109, 5.048, 4.988, 4.933, 4.882]}, "uniaxial_stress_along_[1 0 0]": {"strain_%": [-1.0, 0.0, 1.0], "stress_GPa": [-2.48, 0.0, 2.59], "volume_change_per_unit_strain": 0.49, "band_gap_eV": [5.737, 5.718, 5.7], "charge_0": {"change_in_formation_energy_meV": [10, 0, -14], "mean_distance_from_Mg_to_its_6_nearest_O_Å": [2.139, 2.142, 2.144], "mean_distance_from_an_empty_site_of_O_to_its_neighbours_Å": [2.276, 2.279, 2.283]}, "charge_-1": {"change_in_formation_energy_meV": [45, 0, -45], "mean_distance_from_Mg_to_its_5_nearest_O_Å": [2.126, 2.128, 2.131], "mean_distance_from_an_empty_site_of_O_to_its_neighbours_Å": [2.175, 2.179, 2.185]}, "charge_-2": {"change_in_formation_energy_meV": [82, 0, -85], "mean_distance_from_Mg_to_its_5_nearest_O_Å": [2.126, 2.128, 2.131], "mean_distance_from_an_empty_site_of_O_to_its_neighbours_Å": [2.167, 2.171, 2.175]}, "(0/-1)_between_different_centres_above_the_valence_band_eV": [4.49, 4.455, 4.424], "(-1/-2)_between_different_centres_above_the_valence_band_eV": [5.026, 4.988, 4.948]}}, "run_times": ["HSE06 relaxation and search for lower states of the perfect supercell, in the DFT code (144 atoms): 42 s on one H200.", "HSE06 relaxation and search for lower states, in the DFT code, 3 runs (143 atoms): 37 to 41 s each on one H200.", "HSE06 relaxations and searches for lower states under strain of the perfect supercell, in the DFT code, 2 runs (144 atoms): 76 to 92 s each on one H200.", "HSE06 relaxations and searches for lower states under strain of the perfect supercell, in the DFT code (144 atoms): 138 s on one H100.", "HSE06 relaxations and searches for lower states under strain, in the DFT code, 3 runs (143 atoms): 214 to 298 s each on one H200.", "DD-r²SCAN relaxation and search for lower states of the perfect supercell, in the DFT code (144 atoms): 56 s on one H200.", "DD-r²SCAN relaxation and search for lower states, in the DFT code, 3 runs (143 atoms): 53 to 70 s each on one H200.", "r²SCAN relaxation and search for lower states of the perfect supercell, in the DFT code (144 atoms): 178 s on 16 vCPUs (AMD EPYC).", "r²SCAN relaxation and search for lower states, in the DFT code, 3 runs (143 atoms): 215 to 496 s each on 16 vCPUs (AMD EPYC, Intel Xeon)."]}